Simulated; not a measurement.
{"series": "Tensile strength of the Σ3 (111)[1-10] symmetric tilt boundary in fluorite crystals", "what_changes": "the crystal", "about": "These values are gathered from the members' own records, and the series may have further members that aren't given here. A pair of members is compared in the methods that have both. The methods disagree on it if two put it in opposite orders, each by more than any stated margin, and it's otherwise too close to tell if one is within that margin. Signs are counted likewise. A percentage is null where the mean size is within the margin. Agreement between methods doesn't show that they're right.", "quantities": [{"quantity": "the ideal tensile strength, in GPa", "methods_and_checks": ["Plane-wave PAW DFT in VASP 6.6.1 (our patched build, which its runs name), at 0 K, without vibrations or spin–orbit coupling. A periodic bicrystal is stretched along its boundaries' normal, with its width held at the bulk's and no shear strain, and its atoms are relaxed at each step. The strength is the highest normal stress on that path. r²SCAN, PBEsol and RPBE each have a path of their own, on their own lattice and with their own random shaking. The cell is too small for a crack or a dislocation to start locally, so this is an ideal strength, far above a real one. In our tests, other shaking and a finer k-mesh changed 15 strengths of six boundaries by a median 2%, but one by over 10% (Cu with Bi), and moved Cu's stresses before the peak by up to 9% of its strength, and Al's by about 5%. Merely rerunning an Ir boundary that rearranges changed its strength by up to 12%. Doubling the cell's narrow side lowered the strength of Mo's Σ5 (310) by 11%, and made the Σ3 (111) of Mo and W give way sooner too, but didn't change that of NiAl's Σ5 (310). A second code, our DFT code, with the unstretched cell's height and shear relaxed, gave seven r²SCAN strengths from 5% lower to 0.5% higher. Ideal strengths of grain boundaries have no lab check, as real ones fail from flaws at far lower stresses."], "members": [{"member": "CoSi2", "note": "Of its clean, unstrained form in our DFT code: few or none of the search's random starts led straight to this form, so a lower one may well exist. Of its clean, unstrained form in our DFT code: its disturbed atoms lie in separate layers, so the cell has a further fault beside the named boundary, and the values are those of both together. In r²SCAN, the perfect crystal has another spin state at its highest stress, 0.050 eV below the one that was relaxed, with moments of up to 1.1 μB. Its strength in that state may differ.", "PBEsol": 29.1, "RPBE": 24.6}, {"member": "NiSi2", "PBEsol": 13.9, "RPBE": 11.5}], "agreement": {"margin": 1.5, "all methods": {"on_each_member's_sign": {"agree": 2, "disagree": 0}, "on_each_pair's_order": {"agree": 1, "disagree": 0}}}}, {"quantity": "its change from that of the perfect crystal, or of the weaker grain where they differ, in per cent"}]}